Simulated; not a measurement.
{"material": "Pm-3m Ti₃AlN(111) on P-3m1 HfSe₂(0001)", "family": "metals on semiconductors and insulators", "design": {"substrate": "HfSe2", "film": "Ti3AlN", "fit": 1}, "method": "One abrupt interface between two stoichiometric slabs in vacuum, at 0 K, with the film strained to the substrate. Indices are on the axes of each space group's standard setting. Each crystal was relaxed beforehand in r²SCAN+rVV10 in VASP. The learned potential PET-MAD ranked its faces and endings, and with D3 chose the arrangement, and but for magnetic metals and some other magnets set the film's thinning and inner displacements and each slab's far face, which DFT holds as they are. r²SCAN+rVV10 in our DFT code (PAW, 480 eV, dipole correction) relaxed up to 6 Å on each side of the interface, and the same atoms of each slab alone, for up to three pairs of endings. The values are those of the pair with the highest work of separation less the cost of its two cuts, which is the potential's less what the bare slabs gain in DFT. Band edges are those of the unstrained bulk crystals in HSE06, plus any spin–orbit shift from r²SCAN in VASP, lined up by the atoms' potentials in each slab's middle, and followed to the interface along any field there.", "check_against_measurements": {"summary": "The barriers were compared with published measurements on 249 pairs, whatever face was measured and with a pair's two barriers related by its measured gap, and were 0.45 eV off for electrons and 0.53 for holes (root mean square), with the largest misses on wide gaps. Their differences between two substrates under one metal beat predicting none, though for electrons only narrowly without the gaps of over 5 eV, but those between two metals on one substrate didn't: they were 0.44 eV off against 0.38, though 70% of those measured at 0.2 eV or more had the right sign. The works were compared with those of 62 pairs, mostly from liquid drops on ceramics or glass and then raised by 28% (the median by which the solid metals' calculated surface energies exceed their liquids' measured surface tensions), and were 0.76 J/m² too high on average, most of all on nitrides, SiC and diamond, and their differences were worse than predicting none (1.04 against 0.54 J/m²). The dipole is unchecked. Where two metals' barriers were calculated to differ by 0.65 eV or more, the measured difference was typically a third of that, so a ranking of metals is the calculation's, and may not hold in real contacts. The 25 electron barriers that were calculated at 0.6 eV or less, with 1.5 eV or more for holes, were 0.5 eV too low on average. About a fifth of the library was added after this comparison: most of its magnets, ordered alloys and semimetals, every crystal of over 24 atoms, and those with Pr, Nd or a noble gas. Eleven electron barriers with those metals, seven of them Cr's, were then 0.77 eV off, or 0.43 without Cr on BN, which was 2.2 eV too low. Three more were stopped unfinished.", "properties": {"electron barrier": {"bar": "missed, with an error in a change of substrate of 0.63 eV, against a bar of 0.40 and 1.31 for predicting no change", "least_change_taken_as_resolved": "0.65 eV"}, "hole barrier": {"bar": "missed, with an error in a change of substrate of 0.80 eV, against a bar of 0.40 and 1.71 for predicting no change", "least_change_taken_as_resolved": "0.8 eV"}}, "failed": {"a barrier's change between two metals on one substrate": "an error of 0.44 eV, against a bar of 0.40 and 0.38 for predicting no change", "work of separation": "an error in a change of 1.04 J/m², against a bar of 0.45 and 0.54 for predicting no change"}}, "known_limit": "Against measurements of liquid metals on crystals with a gap, this method's works of separation did worse than predicting no change. They are those of ideal, clean faces, and can be many times the measured ones, above all on diamond, SiC and nitrides.", "warnings": ["Nothing tests how far the two crystals would react in time, or whether this interface could be grown. Other faces, endings or oxygen contents can give very different values."], "caution": "Some of these results are doubtful; see the notes after them.", "substrate": {"formula": "HfSe2", "space_group": "P-3m1", "lattice_lengths_A": [3.755, 3.755, 6.19], "face": "(0001)", "cells_in_the_ending": 1, "outer_planes_before_relaxing": "Se, Hf at 1.6 Å", "on_the_relaxed_bare_face": "each element's outermost atom lies at a depth of 0.0 Å for Se and 1.6 Å for Hf", "hse06_gap_eV": 1.0, "r2scan_rvv10_gap_without_spin_orbit_coupling_eV": 0.78, "spin_orbit_coupling_included": true, "bare_ionisation_energy_eV": 5.87, "bare_electron_affinity_eV": 4.87}, "film": {"formula": "Ti3AlN", "space_group": "Pm-3m", "lattice_lengths_A": [4.11, 4.11, 4.11], "face": "(111)", "cells_in_the_ending": 1, "outer_planes_before_relaxing": "Ti₃Al, N at 1.2 Å, Ti₃Al at 2.4 Å", "on_the_relaxed_bare_face": "each element's outermost atom lies at a depth of 0.0 Å for Al, 0.2 Å for Ti and 1.4 Å for N", "note": "The lattice lengths are the unstrained crystal's, and the bare levels the strained film's.", "bare_work_function_eV": 4.6}, "fit": "3 cells of Ti₃AlN(111) on 7 of HfSe₂(0001), with [11-2] along [5-4-10], in 85.5 Å² and 159 atoms; the film is strained by −1.3% and −1.3% in the plane and +1.4% along its normal", "values": {"electron_barrier_eV": 0.17, "hole_barrier_eV": 0.83, "work_of_separation_J_per_m2": 1.47, "shortest_distance_across_A": 2.49, "interface_dipole_eV": -0.43}, "standard_errors": {"electron_barrier_eV": 0.2, "hole_barrier_eV": 0.2, "interface_dipole_eV": 0.2}, "definitions": {"electron_barrier_eV": "The substrate's conduction edge less the Fermi level.", "hole_barrier_eV": "The Fermi level less the substrate's valence edge.", "work_of_separation_J_per_m2": "The energy to part the interface into two relaxed slabs, with the film still strained.", "shortest_distance_across_A": "The shortest distance between an atom of the substrate and one of the film.", "interface_dipole_eV": "How far joining raises the film's levels against the substrate's, from where a common vacuum level puts them.", "standard_errors": "Rough allowances for tied endings, a field in a slab, charge in r²SCAN's bands or a semimetal's gap on the k-mesh. They aren't statistical, and leave out the method's own error."}, "search": ["the learned potential PET-MAD, with D3's dispersion, relaxed 32 placings of 2 pairs of endings, and has a work of separation of 1.58 J/m² for this one", "HfSe₂ ends, before relaxing and in one cell of its face, in Se, Hf at 1.6 Å", "Ti₃AlN ends, before relaxing and in one cell of its face, in Ti₃Al, N at 1.2 Å, Ti₃Al at 2.4 Å"], "other_endings": ["in the same DFT with Ti₃AlN ending in N, Ti₃Al at 1.2 Å, N at 2.4 Å, which ranks 1.15 J/m² behind: electron barrier 0.19 eV, hole barrier 0.81 eV, dipole −0.05 eV and work of separation 0.34 J/m², with a bare work function of 5.01 eV for Ti₃AlN and N–Se nearest across (its joined cell's furthest atom, of Ti, moved 0.90 Å; less sure, for charge in r²SCAN's own bands)"], "bonding": "shortest distance across 2.49 Å (Ti–Se, the film's atom first); contacts within 1.17 times their covalent radii and 0.7 Å of both atoms' shortest: Ti–Se 17.6 per nm² at 2.49–2.83 Å, Al–Se 2.3 per nm² at 2.70–2.71 Å", "structure": {"cell_A": [[-1.877, 9.755, 0.0], [-7.51, -6.503, 0.0], [0.0, 0.0, 48.0]], "symbols": "Se Hf Se Se Hf Se Se Hf Se Se Hf Se Se Hf Se Se Hf Se Se Hf Se Se Hf Se Se Hf Se Se Hf Se Se Hf Se Se Hf Se Se Hf Se Se Hf Se Se Hf Se Se Hf Se Se Hf Se Se Hf Se Se Hf Se Se Hf Se Se Hf Se Se Hf Se Se Hf Se Se Hf Se Se Hf Se Se Hf Se Se Hf Se Se Hf Se N Ti Ti Ti Al N Ti Ti Ti Al N Ti Ti Ti Al N Ti Ti Ti Al N Ti Ti Ti Al N Ti Ti Ti Al N Ti Ti Ti Al N Ti Ti Ti Al N Ti Ti Ti Al N Ti Ti Ti Al N Ti Ti Ti Al N Ti Ti Ti Al N Ti Ti Ti Al N Ti Ti Ti Al N Ti Ti Ti Al", "substrate_atoms": 84, "positions_from_the_learned_potential_A": [[-3.76, -2.17, 6.75], [-5.64, -3.26, 8.3], [-5.63, -1.08, 9.85], [-3.75, -2.17, 12.96], [-5.63, -3.25, 14.51], [-5.63, -1.08, 16.07], [-3.75, -2.17, 19.15], [-5.63, -3.25, 20.7], [-5.63, -1.08, 22.26], [-3.69, -2.24, 25.35], [-5.68, -3.26, 26.75], [-5.69, -1.15, 28.44], [-5.63, 1.08, 6.75], [-7.51, -0.01, 8.3], [-7.51, 2.17, 9.85], [-5.63, 1.08, 12.96], [-7.51, -0.0, 14.51], [-7.51, 2.17, 16.07], [-5.63, 1.08, 19.15], [-7.51, -0.0, 20.7], [-7.51, 2.17, 22.26], [-5.66, 1.1, 25.28], [-7.54, -0.04, 26.84], [-7.52, 2.18, 28.43], [-1.88, 1.08, 6.75], [-3.76, -0.01, 8.3], [-3.76, 2.17, 9.85], [-1.88, 1.08, 12.96], [-3.75, -0.0, 14.51], [-3.75, 2.17, 16.07], [-1.88, 1.08, 19.15], [-3.75, -0.0, 20.7], [-3.75, 2.17, 22.26], [-1.88, 1.05, 25.29], [-3.83, -0.04, 26.72], [-3.71, 2.14, 28.33], [-3.76, 4.33, 6.75], [-5.64, 3.25, 8.3], [-5.63, 5.42, 9.85], [-3.75, 4.34, 12.96], [-5.63, 3.25, 14.51], [-5.63, 5.42, 16.07], [-3.75, 4.34, 19.15], [-5.63, 3.25, 20.7], [-5.63, 5.42, 22.26], [-3.77, 4.39, 25.34], [-5.63, 3.26, 26.82], [-5.68, 5.49, 28.49], [-7.51, 4.33, 6.75], [-1.88, 9.75, 8.3], [-7.51, -4.33, 9.85], [-7.51, 4.34, 12.96], [0.0, 0.0, 14.51], [-7.51, -4.34, 16.07], [-7.51, 4.34, 19.15], [0.0, 0.0, 20.7], [-7.51, -4.34, 22.26], [-7.53, 4.29, 25.3], [-1.9, 9.7, 26.82], [-7.49, -4.34, 28.44], [-7.51, -2.17, 6.75], [-1.88, 3.25, 8.3], [-1.88, 5.42, 9.85], [-7.51, -2.17, 12.96], [-1.88, 3.25, 14.51], [-1.88, 5.42, 16.07], [-7.51, -2.17, 19.15], [-1.88, 3.25, 20.7], [-1.88, 5.42, 22.26], [-7.5, -2.15, 25.22], [-1.84, 3.27, 26.73], [-1.76, 5.32, 28.53], [-1.88, 7.59, 6.75], [-3.76, 6.5, 8.3], [-1.88, -1.08, 9.85], [-1.88, 7.59, 12.96], [-3.75, 6.5, 14.51], [-1.88, -1.08, 16.07], [-1.88, 7.59, 19.15], [-3.75, 6.5, 20.7], [-1.88, -1.08, 22.26], [-1.9, 7.57, 25.31], [-3.63, 6.52, 26.98], [-1.95, -1.08, 28.56], [-4.88, -0.46, 41.25], [-7.38, 4.97, 40.34], [-4.58, 5.51, 40.34], [-4.57, -2.09, 40.34], [-3.63, 8.21, 40.2], [-6.13, 6.05, 39.09], [-4.88, 7.13, 37.87], [-5.82, -3.17, 37.86], [-2.06, 0.09, 37.87], [-4.88, -0.46, 37.85], [-3.63, 8.21, 36.67], [-2.37, 9.29, 35.47], [-3.34, -1.0, 35.49], [-3.32, 6.61, 35.45], [-6.14, 6.05, 35.47], [-4.89, -0.46, 34.27], [-5.54, -4.74, 33.04], [-4.61, 5.49, 33.1], [-4.54, -2.03, 33.0], [-3.63, 8.17, 33.11], [-4.28, -3.65, 31.8], [-4.67, 7.01, 30.63], [-5.62, -3.21, 30.26], [-1.88, -0.05, 30.93], [-4.75, -0.4, 30.86], [-8.63, 3.88, 41.25], [-1.75, 6.05, 40.34], [-6.45, 0.09, 40.34], [-8.32, 2.24, 40.34], [-5.5, 2.8, 40.2], [-8.01, 0.63, 39.09], [-6.76, 1.71, 37.87], [-2.06, 7.67, 37.86], [-5.82, 4.42, 37.87], [-8.63, 3.88, 37.85], [-5.51, 2.79, 36.67], [-4.25, 3.88, 35.48], [-7.06, 3.33, 35.46], [-5.2, 1.16, 35.49], [-8.01, 0.62, 35.45], [-8.6, 3.86, 34.27], [-1.75, 6.02, 33.0], [-6.46, 0.13, 33.03], [-8.39, 2.24, 33.0], [-5.51, 2.8, 33.11], [-8.07, 0.61, 31.75], [-6.67, 1.73, 30.77], [-1.84, 7.56, 30.18], [-5.71, 4.39, 30.79], [-8.6, 3.88, 30.86], [-3.0, 4.96, 41.25], [-3.62, 0.63, 40.34], [-0.82, 1.17, 40.34], [-2.69, 3.33, 40.34], [-7.38, -2.62, 40.2], [-2.38, 1.71, 39.09], [-1.13, 2.79, 37.87], [-3.94, 2.25, 37.86], [-7.69, -1.0, 37.87], [-3.0, 4.96, 37.85], [-7.38, -2.63, 36.67], [-6.16, -1.56, 35.42], [-1.45, 4.42, 35.48], [-7.06, -4.26, 35.47], [-2.37, 1.71, 35.51], [-3.0, 4.98, 34.28], [-3.58, 0.65, 33.17], [-0.81, 1.19, 33.17], [-2.66, 3.33, 33.13], [-7.35, -2.59, 33.06], [-2.32, 1.71, 31.89], [-0.92, 2.77, 30.79], [-3.94, 2.23, 30.84], [-7.49, -1.02, 30.59], [-2.98, 4.88, 30.89]], "relaxed_positions_A": [[-3.76, -2.17, 6.75], [-5.64, -3.26, 8.3], [-5.63, -1.08, 9.85], [-3.75, -2.17, 12.96], [-5.63, -3.25, 14.51], [-5.63, -1.08, 16.07], [-3.75, -2.17, 19.15], [-5.63, -3.25, 20.7], [-5.63, -1.08, 22.26], [-3.63, -2.26, 25.34], [-5.64, -3.26, 26.7], [-5.64, -1.16, 28.42], [-5.63, 1.08, 6.75], [-7.51, -0.01, 8.3], [-7.51, 2.17, 9.85], [-5.63, 1.08, 12.96], [-7.51, 0.0, 14.51], [-7.51, 2.17, 16.07], [-5.63, 1.08, 19.15], [-7.51, 0.0, 20.7], [-7.51, 2.17, 22.26], [-5.6, 1.12, 25.32], [-7.47, -0.02, 26.84], [-7.55, 2.17, 28.47], [-1.88, 1.08, 6.75], [-3.76, -0.01, 8.3], [-3.76, 2.17, 9.85], [-1.88, 1.08, 12.96], [-3.75, 0.0, 14.51], [-3.75, 2.17, 16.07], [-1.88, 1.08, 19.15], [-3.75, 0.0, 20.7], [-3.75, 2.17, 22.26], [-1.83, 1.05, 25.28], [-3.75, -0.03, 26.72], [-3.49, 2.03, 28.39], [-3.76, 4.33, 6.75], [-5.64, 3.25, 8.3], [-5.63, 5.42, 9.85], [-3.75, 4.34, 12.96], [-5.63, 3.25, 14.51], [-5.63, 5.42, 16.07], [-3.75, 4.34, 19.15], [-5.63, 3.25, 20.7], [-5.63, 5.42, 22.26], [-3.78, 4.35, 25.38], [-5.5, 3.21, 27.07], [-5.65, 5.54, 28.52], [-7.51, 4.33, 6.75], [-1.88, 9.75, 8.3], [-7.51, -4.33, 9.85], [-7.51, 4.34, 12.96], [0.0, 0.0, 14.51], [-7.51, -4.34, 16.07], [-7.51, 4.34, 19.15], [0.0, 0.0, 20.7], [-7.51, -4.34, 22.26], [-7.42, 4.24, 25.37], [-1.84, 9.69, 26.82], [-7.42, -4.31, 28.4], [-7.51, -2.17, 6.75], [-1.88, 3.25, 8.3], [-1.88, 5.42, 9.85], [-7.51, -2.17, 12.96], [-1.88, 3.25, 14.51], [-1.88, 5.42, 16.07], [-7.51, -2.17, 19.15], [-1.88, 3.25, 20.7], [-1.88, 5.42, 22.26], [-7.47, -2.14, 25.19], [-1.81, 3.28, 26.74], [-1.69, 5.29, 28.55], [-1.88, 7.59, 6.75], [-3.76, 6.5, 8.3], [-1.88, -1.08, 9.85], [-1.88, 7.59, 12.96], [-3.75, 6.5, 14.51], [-1.88, -1.08, 16.07], [-1.88, 7.59, 19.15], [-3.75, 6.5, 20.7], [-1.88, -1.08, 22.26], [-1.86, 7.55, 25.32], [-3.59, 6.46, 26.99], [-1.91, -1.11, 28.58], [-4.9, -0.45, 41.28], [-7.4, 4.97, 40.37], [-4.6, 5.51, 40.37], [-4.59, -2.09, 40.37], [-3.65, 8.22, 40.23], [-6.16, 6.05, 39.13], [-4.91, 7.13, 37.9], [-5.84, -3.17, 37.9], [-2.09, 0.09, 37.9], [-4.9, -0.45, 37.88], [-3.65, 8.22, 36.7], [-2.42, 9.32, 35.49], [-3.38, -1.02, 35.51], [-3.35, 6.62, 35.47], [-6.17, 6.05, 35.5], [-4.94, -0.46, 34.27], [-5.59, -4.72, 33.05], [-4.69, 5.5, 33.16], [-4.61, -2.01, 32.97], [-3.68, 8.19, 33.09], [-4.3, -3.67, 31.8], [-4.67, 6.99, 30.68], [-5.63, -3.2, 30.28], [-1.91, -0.01, 30.9], [-4.75, -0.38, 30.84], [-8.66, 3.88, 41.28], [-1.77, 6.06, 40.37], [-6.48, 0.09, 40.37], [-8.35, 2.25, 40.37], [-5.53, 2.8, 40.23], [-8.03, 0.63, 39.13], [-6.78, 1.71, 37.9], [-2.09, 7.67, 37.9], [-5.84, 4.42, 37.9], [-8.66, 3.88, 37.88], [-5.53, 2.8, 36.7], [-4.24, 3.88, 35.52], [-7.07, 3.33, 35.47], [-5.22, 1.14, 35.53], [-8.05, 0.64, 35.48], [-8.62, 3.86, 34.27], [-1.85, 6.06, 32.97], [-6.52, 0.16, 33.1], [-8.46, 2.23, 33.02], [-5.53, 2.81, 33.1], [-8.07, 0.61, 31.75], [-6.67, 1.74, 30.77], [-1.84, 7.54, 30.19], [-5.74, 4.37, 30.76], [-8.65, 3.89, 30.87], [-3.03, 4.96, 41.28], [-3.65, 0.64, 40.37], [-0.85, 1.17, 40.37], [-2.71, 3.33, 40.37], [-7.41, -2.62, 40.23], [-2.4, 1.71, 39.13], [-1.15, 2.8, 37.9], [-3.96, 2.25, 37.9], [-7.72, -1.0, 37.9], [-3.03, 4.97, 37.88], [-7.41, -2.62, 36.7], [-6.18, -1.56, 35.45], [-1.44, 4.45, 35.46], [-7.1, -4.25, 35.49], [-2.4, 1.72, 35.54], [-3.03, 5.0, 34.27], [-3.6, 0.68, 33.24], [-0.84, 1.21, 33.19], [-2.67, 3.34, 33.16], [-7.39, -2.59, 33.0], [-2.34, 1.73, 31.91], [-0.99, 2.76, 30.7], [-3.96, 2.25, 30.83], [-7.41, -1.0, 30.62], [-3.03, 4.88, 30.87]], "largest_force_eV_per_A": 0.069}, "notes_on_the_results": {"warnings": ["The Fermi level has reached r²SCAN's own conduction band, whose carriers hold it back, so the barriers are less sure. The edges are read just behind the relaxed atoms."]}, "run_times": ["structure search with the learned potential PET-MAD and D3 (159 atoms): 324 s on 16 vCPUs (AMD EPYC).", "r²SCAN+rVV10 potentials and edges of a bulk crystal in our DFT code (3 atoms): 3 s on 16 vCPUs (AMD EPYC).", "HSE06 band edges of a bulk crystal in our DFT code (3 atoms): 6 s on 16 vCPUs (AMD EPYC).", "r²SCAN+rVV10 relaxation of a slab in our DFT code, 5 runs (75 to 159 atoms): 75 to 1,239 s each on 16 vCPUs (AMD EPYC, Intel Xeon).", "r²SCAN+rVV10 single point of a slab in our DFT code, 2 runs (159 atoms): 514 to 518 s each on 60 vCPUs (AMD EPYC, Intel Xeon).", "r²SCAN+rVV10 single point of a slab in our DFT code, 3 runs (75 to 84 atoms): 28 to 173 s each on 16 vCPUs (AMD EPYC, Intel Xeon)."]}